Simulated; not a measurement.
{"material": "Amm2 BaTiO₃(100) on P4/nmm LiOH(001)", "family": "junctions of semiconductors and insulators", "design": {"substrate": "LiOH", "film": "BaTiO3 Amm2", "fit": 1}, "method": "One abrupt interface between two stoichiometric slabs in vacuum, at 0 K, with the film strained to the substrate. The bulk runs that line the slabs up are on that build too, but HSE06's edges are from an earlier one, and keep the places that they have there against the middle of r²SCAN+rVV10's gap. Indices are on the axes of each space group's standard setting. Each crystal was relaxed beforehand in r²SCAN+rVV10 in VASP. The learned potential PET-MAD ranked its faces and endings, and with D3 chose the arrangement, and but for magnetic metals and some other magnets set the film's thinning and inner displacements and each slab's far face, which DFT at first holds as they are. On earlier builds of our DFT code (PAW, 480 eV, dipole correction), r²SCAN+rVV10 first relaxed up to 6 Å on each side of the interface, and the same atoms of each slab alone, for up to three pairs of endings. The reported pair is the one that then had the highest work of separation less the cost of its two cuts, which is the potential's less what the bare slabs gain in DFT. Our DFT code's own optimiser moved every atom of the film, in the joined cell and alone, and the substrate's outer layers in the joined cell. The bare substrate stayed as it was. Band edges are those of the unstrained bulk crystals in HSE06, plus any spin–orbit shift, lined up by the atoms' potentials in each slab's middle, and followed to the interface along any field there. The spin–orbit shifts of BaTiO₃ are from r²SCAN in VASP.", "check_against_measurements": {"summary": "The valence offsets were compared with published measurements on 103 pairs, whatever face was measured, and the conduction offsets on 40, many of them derived from measured gaps. They were 0.91 and 0.93 eV off (root mean square). Half of the valence offsets were within 0.38 eV, but 19 missed by over 1 eV, and the worst by 3.9 eV. Sorted afterwards, those with a face that is said to be made neutral by a partly filled plane, or with a warning of a field, did no better than predicting no change, and those with a gap of over 6 eV were about 1.2 eV off. The work and the dipole are unchecked. About a fifth of the library was added after this comparison: most of its magnets, ordered alloys and semimetals, every crystal of over 24 atoms, and those with Pr, Nd or a noble gas.", "properties": {"valence offset": {"bar": "missed, with a mean error in a change of 0.92 eV, against a bar of 0.35 and 1.76 for predicting no change", "least_change_taken_as_resolved": "0.95 eV"}, "conduction offset": {"bar": "missed, with a mean error in a change of 0.70 eV, against a bar of 0.35 and 1.42 for predicting no change", "least_change_taken_as_resolved": "0.95 eV"}}}, "warnings": ["Nothing tests how far the two crystals would react in time, or whether this interface could be grown. Other faces, endings or oxygen contents can give very different values."], "caution": "Some of these results are doubtful; see the notes after them.", "substrate": {"formula": "LiOH", "space_group": "P4/nmm", "lattice_lengths_A": [3.505, 3.505, 4.086], "face": "(001)", "cells_in_the_ending": 1, "outer_planes_before_relaxing": "H, O at 1.0 Å, Li₂ at 1.8 Å, O at 2.6 Å", "on_the_relaxed_bare_face": "each element's outermost atom lies at a depth of 0.0 Å for H, 1.0 Å for O and 1.8 Å for Li", "hse06_gap_eV": 6.19, "r2scan_rvv10_gap_without_spin_orbit_coupling_eV": 4.93, "spin_orbit_coupling_included": false, "bare_ionisation_energy_eV": 6.0, "bare_electron_affinity_eV": -0.19}, "film": {"formula": "BaTiO3", "space_group": "Amm2", "lattice_lengths_A": [3.972, 5.668, 5.683], "face": "(100)", "cells_in_the_ending": 1, "outer_planes_before_relaxing": "TiO₂, BaO at 2.0 Å", "on_the_relaxed_bare_face": "each element's outermost atom lies at a depth of 0.0 Å for O, 0.1 Å for Ti and 1.9 Å for Ba", "note": "The lattice lengths are the unstrained crystal's, and the bare levels the strained film's.", "hse06_gap_eV": 3.52, "r2scan_rvv10_gap_without_spin_orbit_coupling_eV": 2.44, "spin_orbit_coupling_included": true, "bare_ionisation_energy_eV": 7.49, "bare_electron_affinity_eV": 3.98}, "fit": "4 cells of BaTiO₃(100) on 5 of LiOH(001), with [01-1] along [120], in 61.4 Å² and 250 atoms; the film is strained by −2.2% and −2.5% in the plane, and started at +3.6% along its normal", "values": {"valence_offset_eV": 0.77, "conduction_offset_eV": -1.9, "work_of_separation_J_per_m2": 0.71, "shortest_distance_across_A": 1.69, "interface_dipole_eV": 2.27, "alignment": "straddling (type I), with the lower conduction edge in BaTiO₃ and the higher valence edge in BaTiO₃"}, "standard_errors": {}, "definitions": {"valence_offset_eV": "The film's valence edge less the substrate's.", "conduction_offset_eV": "The film's conduction edge less the substrate's.", "work_of_separation_J_per_m2": "The energy to part the interface into two relaxed slabs, with the film still strained.", "shortest_distance_across_A": "The shortest distance between an atom of the substrate and one of the film.", "interface_dipole_eV": "How far joining raises the film's levels against the substrate's, from where a common vacuum level puts them."}, "search": ["the learned potential PET-MAD, with D3's dispersion, relaxed 30 placings of 2 pairs of endings, and has a work of separation of 0.80 J/m² for this one", "LiOH ends, before relaxing and in one cell of its face, in H, O at 1.0 Å, Li₂ at 1.8 Å, O at 2.6 Å", "BaTiO₃ ends, before relaxing and in one cell of its face, in TiO₂, BaO at 2.0 Å"], "other_endings": ["ranked 0.17 J/m² behind, while the films were nearly rigid, was the pair with BaTiO₃ ending in BaO, TiO₂ at 2.0 Å", "only the first pair of endings had its film freed, so the others' values aren't given"], "bonding": "shortest distance across 1.69 Å (O–H, the film's atom first); contacts within 1.17 times their covalent radii and 0.7 Å of both atoms' shortest: Ti–O 3.3 per nm² at 2.15–2.16 Å, Ti–H 3.3 per nm² at 2.15–2.16 Å", "structure": {"cell_A": [[3.505, 7.009, 0.0], [-7.009, 3.505, 0.0], [0.0, 0.0, 53.76]], "symbols": "H O Li Li O H H O Li Li O H H O Li Li O H H O Li Li O H H O Li Li O H H O Li Li O H H O Li Li O H H O Li Li O H H O Li Li O H H O Li Li O H H O Li Li O H H O Li Li O H H O Li Li O H H O Li Li O H H O Li Li O H H O Li Li O H H O Li Li O H H O Li Li O H H O Li Li O H H O Li Li O H H O Li Li O H H O Li Li O H H O Li Li O H H O Li Li O H H O Li Li O H Ba O Ti O O Ba O Ti O O Ba O Ti O O Ba O Ti O O Ba O Ti O O Ba O Ti O O Ba O Ti O O Ba O Ti O O Ba O Ti O O Ba O Ti O O Ba O Ti O O Ba O Ti O O Ba O Ti O O Ba O Ti O O Ba O Ti O O Ba O Ti O O Ba O Ti O O Ba O Ti O O Ba O Ti O O Ba O Ti O O", "substrate_atoms": 150, "positions_from_the_learned_potential_A": [[-3.5, 5.25, 7.09], [-3.5, 5.25, 8.05], [-3.5, 3.5, 8.89], [-1.75, 5.25, 8.89], [-1.75, 3.5, 9.73], [-1.76, 3.49, 10.69], [-3.51, 5.25, 11.17], [-3.5, 5.26, 12.13], [-3.5, 3.5, 12.97], [-1.75, 5.26, 12.97], [-1.75, 3.5, 13.81], [-1.75, 3.5, 14.78], [-3.5, 5.26, 15.25], [-3.5, 5.26, 16.22], [-3.5, 3.5, 17.06], [-1.75, 5.26, 17.06], [-1.75, 3.5, 17.9], [-1.75, 3.5, 18.86], [-3.5, 5.26, 19.34], [-3.5, 5.26, 20.3], [-3.5, 3.5, 21.15], [-1.75, 5.26, 21.15], [-1.75, 3.5, 21.99], [-1.78, 3.52, 22.95], [-3.6, 5.17, 23.31], [-3.53, 5.21, 24.26], [-3.52, 3.5, 25.22], [-1.8, 5.2, 25.08], [-1.72, 3.48, 25.8], [-1.74, 3.58, 26.77], [-3.5, 8.75, 7.09], [-3.5, 8.76, 8.05], [-3.5, 7.01, 8.89], [-1.75, 8.76, 8.89], [-1.75, 7.01, 9.73], [-1.76, 7.0, 10.69], [-3.51, 8.76, 11.17], [-3.5, 8.76, 12.13], [-3.5, 7.01, 12.97], [-1.75, 8.76, 12.97], [-1.75, 7.01, 13.81], [-1.75, 7.01, 14.78], [-3.5, 8.76, 15.25], [-3.5, 8.76, 16.22], [-3.5, 7.01, 17.06], [-1.75, 8.76, 17.06], [-1.75, 7.01, 17.9], [-1.75, 7.01, 18.86], [-3.5, 8.76, 19.34], [-3.5, 8.76, 20.3], [-3.5, 7.01, 21.15], [-1.75, 8.76, 21.15], [-1.75, 7.01, 21.99], [-1.78, 6.93, 22.95], [-3.06, 8.72, 23.47], [-3.32, 8.73, 24.39], [-3.5, 6.96, 25.13], [-1.76, 8.72, 25.69], [-1.92, 6.83, 26.18], [-1.31, 6.42, 26.84], [-0.0, 1.74, 7.09], [0.0, 1.75, 8.05], [-3.5, 10.51, 8.89], [-5.26, 5.25, 8.89], [-5.25, 3.5, 9.73], [-5.27, 3.49, 10.69], [-0.01, 1.75, 11.17], [-0.0, 1.75, 12.13], [0.0, 0.0, 12.97], [-5.26, 5.26, 12.97], [-5.26, 3.5, 13.81], [-5.26, 3.5, 14.78], [-0.0, 1.75, 15.25], [-0.0, 1.75, 16.22], [0.0, 0.0, 17.06], [-5.26, 5.26, 17.06], [-5.26, 3.5, 17.9], [-5.26, 3.5, 18.86], [-0.0, 1.75, 19.34], [-0.0, 1.75, 20.3], [0.0, 0.0, 21.15], [-5.26, 5.26, 21.15], [-5.26, 3.5, 21.99], [-5.26, 3.56, 22.95], [0.15, 1.71, 23.31], [0.08, 1.7, 24.26], [-3.47, 10.49, 25.06], [-5.21, 5.29, 25.2], [-5.14, 3.59, 26.24], [-5.84, 3.93, 26.86], [-0.0, 5.25, 7.09], [0.0, 5.25, 8.05], [0.0, 3.5, 8.89], [1.75, 5.25, 8.89], [-5.25, 7.01, 9.73], [1.74, 3.49, 10.69], [-0.01, 5.25, 11.17], [-0.0, 5.26, 12.13], [-0.0, 3.5, 12.97], [1.75, 5.26, 12.97], [1.75, 3.5, 13.81], [1.75, 3.5, 14.78], [-0.0, 5.26, 15.25], [-0.0, 5.26, 16.22], [-0.0, 3.5, 17.06], [1.75, 5.26, 17.06], [1.75, 3.5, 17.9], [1.75, 3.5, 18.86], [-0.0, 5.26, 19.34], [-0.0, 5.26, 20.3], [-0.0, 3.5, 21.15], [1.75, 5.26, 21.15], [1.75, 3.5, 21.99], [-5.26, 7.0, 22.95], [-0.1, 5.34, 23.28], [-0.05, 5.3, 24.24], [0.02, 3.51, 25.09], [1.81, 5.26, 24.99], [1.75, 3.55, 25.79], [-5.13, 7.07, 26.75], [-0.0, 8.75, 7.09], [0.0, 8.76, 8.05], [0.0, 7.01, 8.89], [-1.75, 1.75, 8.89], [1.76, 7.01, 9.73], [1.74, 7.0, 10.69], [-0.01, 8.76, 11.17], [-0.0, 8.76, 12.13], [-0.0, 7.01, 12.97], [-1.75, 1.75, 12.97], [1.75, 7.01, 13.81], [1.75, 7.01, 14.78], [-0.0, 8.76, 15.25], [-0.0, 8.76, 16.22], [-0.0, 7.01, 17.06], [-1.75, 1.75, 17.06], [1.75, 7.01, 17.9], [1.75, 7.01, 18.86], [-0.0, 8.76, 19.34], [-0.0, 8.76, 20.3], [-0.0, 7.01, 21.15], [-1.75, 1.75, 21.15], [1.75, 7.01, 21.99], [1.74, 7.02, 22.95], [-0.42, 8.76, 23.54], [-0.14, 8.76, 24.46], [0.0, 7.0, 25.13], [-1.76, 1.75, 25.05], [1.79, 7.0, 25.76], [1.77, 6.94, 26.74], [-5.33, 6.11, 46.66], [-2.7, 6.98, 46.67], [-2.71, 6.98, 44.78], [-3.57, 5.23, 44.72], [-4.45, 7.86, 44.72], [-5.32, 6.11, 42.66], [-2.7, 6.98, 42.63], [-2.67, 7.0, 40.75], [-3.59, 5.21, 40.58], [-4.48, 7.84, 40.58], [-5.32, 6.11, 38.61], [-2.7, 6.97, 38.46], [-2.67, 7.0, 36.63], [-3.59, 5.21, 36.47], [-4.48, 7.84, 36.47], [-5.32, 6.11, 34.5], [-2.7, 6.97, 34.35], [-2.72, 7.01, 32.47], [-3.58, 5.2, 32.38], [-4.44, 7.83, 32.38], [-5.29, 6.08, 30.33], [-2.71, 6.96, 30.28], [-2.74, 7.09, 28.37], [-3.58, 5.16, 28.25], [-4.46, 7.79, 28.29], [-3.58, 9.61, 46.66], [-4.45, 3.48, 46.67], [-4.46, 3.48, 44.78], [-1.82, 8.73, 44.72], [-6.2, 4.35, 44.72], [-3.57, 9.61, 42.66], [-4.46, 3.47, 42.63], [-4.42, 3.49, 40.75], [-1.84, 8.71, 40.58], [-6.24, 4.33, 40.58], [-3.57, 9.61, 38.61], [-4.46, 3.47, 38.46], [-4.42, 3.49, 36.63], [-1.84, 8.71, 36.47], [-6.24, 4.33, 36.47], [-3.57, 9.61, 34.5], [-4.46, 3.47, 34.35], [-4.44, 3.49, 32.47], [-1.83, 8.71, 32.38], [-6.21, 4.33, 32.37], [-3.54, 9.62, 30.34], [-4.44, 3.47, 30.27], [-4.32, 3.5, 28.34], [-1.87, 8.68, 28.32], [-6.31, 4.36, 28.34], [-1.82, 4.36, 46.66], [0.8, 5.23, 46.67], [0.8, 5.23, 44.78], [-0.07, 3.48, 44.72], [-0.95, 6.1, 44.72], [-1.82, 4.36, 42.66], [0.8, 5.23, 42.63], [0.83, 5.24, 40.75], [-0.09, 3.46, 40.58], [-0.98, 6.09, 40.58], [-1.82, 4.36, 38.61], [0.8, 5.22, 38.46], [0.83, 5.24, 36.63], [-0.09, 3.46, 36.47], [-0.98, 6.09, 36.47], [-1.82, 4.36, 34.5], [0.8, 5.22, 34.35], [0.8, 5.27, 32.48], [-0.07, 3.44, 32.39], [-0.95, 6.08, 32.37], [-1.85, 4.38, 30.35], [0.82, 5.18, 30.37], [0.78, 5.25, 28.55], [-0.11, 3.44, 28.37], [-0.89, 6.02, 28.36], [-0.07, 7.86, 46.66], [-0.95, 1.72, 46.67], [-0.95, 1.72, 44.78], [1.68, 6.98, 44.72], [-2.7, 2.6, 44.72], [-0.07, 7.86, 42.66], [-0.95, 1.72, 42.63], [-0.92, 1.74, 40.75], [1.66, 6.96, 40.58], [-2.73, 2.58, 40.58], [-0.06, 7.86, 38.61], [-0.95, 1.72, 38.46], [-0.92, 1.74, 36.63], [1.66, 6.96, 36.47], [-2.73, 2.58, 36.47], [-0.06, 7.86, 34.5], [-0.95, 1.72, 34.35], [-0.93, 1.76, 32.48], [1.68, 6.95, 32.38], [-2.71, 2.58, 32.39], [-0.11, 7.87, 30.33], [-0.98, 1.73, 30.36], [-0.9, 1.75, 28.53], [1.66, 6.91, 28.4], [-2.74, 2.54, 28.27]], "relaxed_positions_A": [[-3.5, 5.25, 7.09], [-3.5, 5.25, 8.05], [-3.5, 3.5, 8.89], [-1.75, 5.25, 8.89], [-1.75, 3.5, 9.73], [-1.76, 3.49, 10.69], [-3.51, 5.25, 11.17], [-3.5, 5.26, 12.13], [-3.5, 3.5, 12.97], [-1.75, 5.26, 12.97], [-1.75, 3.5, 13.81], [-1.75, 3.5, 14.78], [-3.5, 5.26, 15.25], [-3.5, 5.26, 16.22], [-3.5, 3.5, 17.06], [-1.75, 5.26, 17.06], [-1.75, 3.5, 17.9], [-1.75, 3.5, 18.86], [-3.5, 5.26, 19.34], [-3.5, 5.26, 20.3], [-3.5, 3.5, 21.15], [-1.75, 5.26, 21.15], [-1.75, 3.5, 21.99], [-1.77, 3.48, 22.95], [-3.43, 5.21, 23.45], [-3.46, 5.23, 24.41], [-3.47, 3.5, 25.31], [-1.77, 5.18, 25.32], [-1.71, 3.43, 25.99], [-1.81, 3.45, 26.96], [-3.5, 8.75, 7.09], [-3.5, 8.76, 8.05], [-3.5, 7.01, 8.89], [-1.75, 8.76, 8.89], [-1.75, 7.01, 9.73], [-1.76, 7.0, 10.69], [-3.51, 8.76, 11.17], [-3.5, 8.76, 12.13], [-3.5, 7.01, 12.97], [-1.75, 8.76, 12.97], [-1.75, 7.01, 13.81], [-1.75, 7.01, 14.78], [-3.5, 8.76, 15.25], [-3.5, 8.76, 16.22], [-3.5, 7.01, 17.06], [-1.75, 8.76, 17.06], [-1.75, 7.01, 17.9], [-1.75, 7.01, 18.86], [-3.5, 8.76, 19.34], [-3.5, 8.76, 20.3], [-3.5, 7.01, 21.15], [-1.75, 8.76, 21.15], [-1.75, 7.01, 21.99], [-1.75, 6.93, 22.95], [-3.05, 8.72, 23.62], [-3.31, 8.73, 24.54], [-3.48, 6.97, 25.28], [-1.74, 8.74, 25.76], [-1.97, 6.89, 26.49], [-1.19, 6.58, 27.02], [-0.0, 1.74, 7.09], [0.0, 1.75, 8.05], [-3.5, 10.51, 8.89], [-5.26, 5.25, 8.89], [-5.25, 3.5, 9.73], [-5.27, 3.49, 10.69], [-0.01, 1.75, 11.17], [-0.0, 1.75, 12.13], [0.0, 0.0, 12.97], [-5.26, 5.26, 12.97], [-5.26, 3.5, 13.81], [-5.26, 3.5, 14.78], [-0.0, 1.75, 15.25], [-0.0, 1.75, 16.22], [0.0, 0.0, 17.06], [-5.26, 5.26, 17.06], [-5.26, 3.5, 17.9], [-5.26, 3.5, 18.86], [-0.0, 1.75, 19.34], [-0.0, 1.75, 20.3], [0.0, 0.0, 21.15], [-5.26, 5.26, 21.15], [-5.26, 3.5, 21.99], [-5.26, 3.59, 22.95], [0.16, 1.7, 23.44], [0.1, 1.67, 24.4], [-3.52, 10.47, 25.19], [-5.17, 5.27, 25.26], [-5.0, 3.58, 26.48], [-5.7, 4.02, 27.02], [-0.0, 5.25, 7.09], [0.0, 5.25, 8.05], [0.0, 3.5, 8.89], [1.75, 5.25, 8.89], [-5.25, 7.01, 9.73], [1.74, 3.49, 10.69], [-0.01, 5.25, 11.17], [0.0, 5.26, 12.13], [-0.0, 3.5, 12.97], [1.75, 5.26, 12.97], [1.75, 3.5, 13.81], [1.75, 3.5, 14.78], [0.0, 5.26, 15.25], [0.0, 5.26, 16.22], [-0.0, 3.5, 17.06], [1.75, 5.26, 17.06], [1.75, 3.5, 17.9], [1.75, 3.5, 18.86], [0.0, 5.26, 19.34], [0.0, 5.26, 20.3], [-0.0, 3.5, 21.15], [1.75, 5.26, 21.15], [1.75, 3.5, 21.99], [-5.24, 7.02, 22.95], [-0.15, 5.21, 23.45], [-0.05, 5.27, 24.4], [0.02, 3.47, 25.27], [1.8, 5.22, 25.15], [1.77, 3.5, 25.97], [-5.14, 6.97, 26.93], [-0.0, 8.75, 7.09], [0.0, 8.76, 8.05], [0.0, 7.01, 8.89], [-1.75, 1.75, 8.89], [1.76, 7.01, 9.73], [1.74, 7.0, 10.69], [-0.01, 8.76, 11.17], [0.0, 8.76, 12.13], [-0.0, 7.01, 12.97], [-1.75, 1.75, 12.97], [1.75, 7.01, 13.81], [1.75, 7.01, 14.78], [0.0, 8.76, 15.25], [0.0, 8.76, 16.22], [-0.0, 7.01, 17.06], [-1.75, 1.75, 17.06], [1.75, 7.01, 17.9], [1.75, 7.01, 18.86], [0.0, 8.76, 19.34], [0.0, 8.76, 20.3], [-0.0, 7.01, 21.15], [-1.75, 1.75, 21.15], [1.75, 7.01, 21.99], [1.76, 7.0, 22.95], [-0.42, 8.79, 23.63], [-0.15, 8.75, 24.55], [0.07, 6.99, 25.14], [-1.76, 1.73, 25.16], [1.77, 6.98, 25.92], [1.76, 6.97, 26.9], [-5.19, 6.03, 46.84], [-2.61, 6.93, 46.87], [-2.61, 6.93, 44.87], [-3.48, 5.18, 44.92], [-4.37, 7.81, 44.92], [-5.22, 6.05, 42.83], [-2.61, 6.93, 42.93], [-2.6, 6.93, 40.72], [-3.49, 5.18, 40.84], [-4.37, 7.81, 40.81], [-5.23, 6.05, 38.76], [-2.61, 6.93, 38.85], [-2.6, 6.93, 36.61], [-3.49, 5.18, 36.75], [-4.36, 7.81, 36.72], [-5.24, 6.05, 34.67], [-2.61, 6.93, 34.75], [-2.62, 6.91, 32.52], [-3.48, 5.19, 32.65], [-4.35, 7.81, 32.63], [-5.24, 6.04, 30.56], [-2.61, 6.93, 30.62], [-2.73, 6.88, 28.5], [-3.46, 5.24, 28.56], [-4.3, 7.82, 28.52], [-3.43, 9.54, 46.84], [-4.36, 3.43, 46.87], [-4.36, 3.43, 44.87], [-1.73, 8.68, 44.92], [-6.13, 4.31, 44.91], [-3.47, 9.55, 42.83], [-4.36, 3.43, 42.92], [-4.35, 3.43, 40.72], [-1.74, 8.68, 40.84], [-6.12, 4.3, 40.81], [-3.48, 9.56, 38.76], [-4.36, 3.43, 38.85], [-4.36, 3.43, 36.61], [-1.74, 8.68, 36.75], [-6.12, 4.3, 36.72], [-3.48, 9.56, 34.67], [-4.36, 3.43, 34.75], [-4.36, 3.41, 32.52], [-1.73, 8.7, 32.64], [-6.11, 4.31, 32.62], [-3.48, 9.55, 30.55], [-4.35, 3.44, 30.62], [-4.33, 3.29, 28.51], [-1.69, 8.74, 28.64], [-6.16, 4.37, 28.6], [-1.78, 4.33, 46.84], [0.9, 5.18, 46.87], [0.9, 5.18, 45.01], [0.02, 3.43, 44.91], [-0.84, 6.05, 44.91], [-1.75, 4.31, 42.83], [0.9, 5.18, 42.78], [0.9, 5.18, 40.91], [0.02, 3.42, 40.78], [-0.86, 6.05, 40.81], [-1.73, 4.31, 38.76], [0.9, 5.18, 38.68], [0.9, 5.18, 36.82], [0.02, 3.43, 36.68], [-0.86, 6.06, 36.72], [-1.73, 4.3, 34.67], [0.89, 5.18, 34.6], [0.9, 5.17, 32.74], [0.02, 3.43, 32.61], [-0.86, 6.07, 32.62], [-1.75, 4.31, 30.55], [0.92, 5.17, 30.56], [0.83, 5.16, 28.74], [0.04, 3.46, 28.58], [-0.77, 6.06, 28.59], [-0.03, 7.83, 46.84], [-0.86, 1.67, 46.87], [-0.85, 1.68, 45.01], [1.77, 6.93, 44.91], [-2.6, 2.54, 44.92], [0.01, 7.82, 42.83], [-0.86, 1.67, 42.78], [-0.85, 1.68, 40.91], [1.77, 6.93, 40.78], [-2.61, 2.55, 40.81], [0.02, 7.81, 38.76], [-0.86, 1.67, 38.68], [-0.85, 1.67, 36.82], [1.77, 6.93, 36.68], [-2.61, 2.55, 36.72], [0.02, 7.81, 34.67], [-0.86, 1.68, 34.6], [-0.85, 1.67, 32.74], [1.77, 6.94, 32.61], [-2.62, 2.56, 32.63], [0.02, 7.79, 30.55], [-0.88, 1.7, 30.57], [-0.82, 1.64, 28.75], [1.79, 6.97, 28.6], [-2.64, 2.61, 28.52]], "largest_force_eV_per_A": 0.026}, "notes_on_the_results": {"warnings": ["Alone, the slab of BaTiO₃ carries a field, by which its bare levels were moved 0.12 eV.", "In the slab of BaTiO₃, the elements' potentials have shifted from the bulk's by amounts that differ by 0.26 eV, and their mean places its edges.", "Alone, the slab of BaTiO₃ has states deep in its gap, as a face that isn't fully reconstructed does. Its bare levels, the dipole and the work may therefore be far from a real surface's, and so may the line-up where the crystals hardly bond.", "The film is thin, and has vacuum above it, so one under an electrode could keep more polarisation. Where the cell is wide enough, it may have lost its field by splitting into columns that are polarised in opposite directions, in a pattern that depends on the cell and can differ between the joined cell and the film alone. The comparison with measurements had nearly rigid films, and doesn't test a freed one.", "The pairs of endings were ranked with nearly rigid films, and another could come first if its film were freed too. The standard errors don't allow for that, or for a tie."]}, "run_times": ["structure search with the learned potential PET-MAD and D3 (250 atoms): 1,033 s on 16 vCPUs (AMD EPYC).", "r²SCAN+rVV10 potentials and edges of a bulk crystal in our DFT code, 2 runs (5 to 6 atoms): 3 to 17 s each on 16 vCPUs (AMD EPYC, Intel Xeon).", "HSE06 band edges of a bulk crystal in our DFT code, 2 runs (5 to 6 atoms): 5 to 19 s each on 16 vCPUs (AMD EPYC, Intel Xeon).", "r²SCAN+rVV10 relaxation of a slab in our DFT code, 4 runs (100 to 250 atoms): 1,060 to 4,669 s each on 16 vCPUs (Intel Xeon).", "r²SCAN+rVV10 single point of a slab in our DFT code, 2 runs (100 to 250 atoms): 839 to 5,405 s each on 16 vCPUs (Intel Xeon).", "r²SCAN+rVV10 relaxation of a slab in our DFT code, 3 runs (100 to 250 atoms): 66 to 1,211 s each on 16 vCPUs (Intel Xeon).", "r²SCAN+rVV10 single point of a slab in our DFT code, 3 runs (100 to 250 atoms): 51 to 663 s each on 16 vCPUs (AMD EPYC, Intel Xeon).", "r²SCAN+rVV10 single point of a slab in our DFT code, 2 runs (250 atoms): 166 to 968 s each on 32 vCPUs (AMD EPYC, Intel Xeon).", "r²SCAN+rVV10 single point of a slab in our DFT code (150 atoms): 55 s on 8 vCPUs (AMD EPYC).", "r²SCAN+rVV10 single point of a slab in our DFT code, 2 runs (100 atoms): 146 to 194 s each on 16 vCPUs (Intel Xeon).", "potentials and band edges of a bulk crystal in our DFT code, in r²SCAN+rVV10, 2 runs (5 to 6 atoms): 4 to 5 s each on 16 vCPUs (AMD EPYC, Intel Xeon).", "r²SCAN+rVV10 relaxation of a slab in our DFT code, by its own optimiser (250 atoms): 387 s on 32 vCPUs (Intel Xeon).", "r²SCAN+rVV10 relaxation of a slab in our DFT code, by its own optimiser (100 atoms): 400 s on 16 vCPUs (Intel Xeon).", "HSE06 band edges of LiOH, at listed points and over the zone, in our DFT code (6 atoms): 9 s on 16 vCPUs (AMD EPYC).", "HSE06 band edges of BaTiO₃, at listed points and over the zone, in our DFT code (5 atoms): 12 s on 16 vCPUs (Intel Xeon)."]}